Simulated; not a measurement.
{"material": "Pm-3m BaMoO₃(111) on R-3 CaSnO₃(0001)", "family": "metals on semiconductors and insulators", "design": {"substrate": "CaSnO3 R-3", "film": "BaMoO3", "fit": 1}, "method": "One abrupt interface between two stoichiometric slabs in vacuum, at 0 K, with the film strained to the substrate. Indices are on the axes of each space group's standard setting. Each crystal was relaxed beforehand in r²SCAN+rVV10 in VASP. The learned potential PET-MAD ranked its faces and endings, and with D3 chose the arrangement, and but for magnetic metals and some other magnets set the film's thinning and inner displacements and each slab's far face, which DFT holds as they are. r²SCAN+rVV10 in our DFT code (PAW, 480 eV, dipole correction) relaxed up to 6 Å on each side of the interface, and the same atoms of each slab alone, for up to three pairs of endings. The values are those of the pair with the highest work of separation less the cost of its two cuts, which is the potential's less what the bare slabs gain in DFT. Band edges are those of the unstrained bulk crystals in HSE06, plus any spin–orbit shift from r²SCAN in VASP, lined up by the atoms' potentials in each slab's middle, and followed to the interface along any field there.", "check_against_measurements": {"summary": "The barriers were compared with published measurements on 249 pairs, whatever face was measured and with a pair's two barriers related by its measured gap, and were 0.45 eV off for electrons and 0.53 for holes (root mean square), with the largest misses on wide gaps. Their differences between two substrates under one metal beat predicting none, though for electrons only narrowly without the gaps of over 5 eV, but those between two metals on one substrate didn't: they were 0.44 eV off against 0.38, though 70% of those measured at 0.2 eV or more had the right sign. The works were compared with those of 62 pairs, mostly from liquid drops on ceramics or glass and then raised by 28% (the median by which the solid metals' calculated surface energies exceed their liquids' measured surface tensions), and were 0.76 J/m² too high on average, most of all on nitrides, SiC and diamond, and their differences were worse than predicting none (1.04 against 0.54 J/m²). The dipole is unchecked. Where two metals' barriers were calculated to differ by 0.65 eV or more, the measured difference was typically a third of that, so a ranking of metals is the calculation's, and may not hold in real contacts. The 25 electron barriers that were calculated at 0.6 eV or less, with 1.5 eV or more for holes, were 0.5 eV too low on average. About a fifth of the library was added after this comparison: most of its magnets, ordered alloys and semimetals, every crystal of over 24 atoms, and those with Pr, Nd or a noble gas. Eleven electron barriers with those metals, seven of them Cr's, were then 0.77 eV off, or 0.43 without Cr on BN, which was 2.2 eV too low. Three more were stopped unfinished.", "properties": {"electron barrier": {"bar": "missed, with an error in a change of substrate of 0.63 eV, against a bar of 0.40 and 1.31 for predicting no change", "least_change_taken_as_resolved": "0.65 eV"}, "hole barrier": {"bar": "missed, with an error in a change of substrate of 0.80 eV, against a bar of 0.40 and 1.71 for predicting no change", "least_change_taken_as_resolved": "0.8 eV"}}, "failed": {"a barrier's change between two metals on one substrate": "an error of 0.44 eV, against a bar of 0.40 and 0.38 for predicting no change", "work of separation": "an error in a change of 1.04 J/m², against a bar of 0.45 and 0.54 for predicting no change"}}, "known_limit": "Against measurements of liquid metals on crystals with a gap, this method's works of separation did worse than predicting no change. They are those of ideal, clean faces, and can be many times the measured ones, above all on diamond, SiC and nitrides. Our DFT code often warns that a k-mesh, which is shifted off Γ, lacks the crystal's symmetry. For 107 bulk crystals with that warning, the HSE06 gaps were within 0.1 eV of VASP's. Its effect on the slabs is untested.", "warnings": ["Nothing tests how far the two crystals would react in time, or whether this interface could be grown. Other faces, endings or oxygen contents can give very different values."], "caution": "Some of these results are doubtful; see the notes after them.", "substrate": {"formula": "CaSnO3", "space_group": "R-3", "lattice_lengths_A": [5.504, 5.504, 15.254], "face": "(0001)", "cells_in_the_ending": 1, "outer_planes_before_relaxing": "Ca, O₃ at 0.9 Å, Sn at 1.9 Å, Sn at 2.3 Å", "on_the_relaxed_bare_face": "each element's outermost atom lies at a depth of 0.0 Å for Ca, 0.6 Å for O and 1.6 Å for Sn", "hse06_gap_eV": 4.8, "r2scan_rvv10_gap_without_spin_orbit_coupling_eV": 3.74, "spin_orbit_coupling_included": true, "bare_ionisation_energy_eV": 5.34, "bare_electron_affinity_eV": 0.54}, "film": {"formula": "BaMoO3", "space_group": "Pm-3m", "lattice_lengths_A": [4.03, 4.03, 4.03], "face": "(111)", "cells_in_the_ending": 1, "outer_planes_before_relaxing": "Mo, BaO₃ at 1.2 Å, Mo at 2.3 Å", "on_the_relaxed_bare_face": "each element's outermost atom lies at a depth of 0.0 Å for Mo, 0.7 Å for O and 1.1 Å for Ba", "note": "The lattice lengths are the unstrained crystal's, and the bare levels the strained film's.", "bare_work_function_eV": 4.17}, "fit": "1 cell of BaMoO₃(111) on 1 of CaSnO₃(0001), with [01-1] along [1-210], in 26.2 Å² and 65 atoms; the film is strained by −3.4% and −3.4% in the plane and +2.9% along its normal", "values": {"electron_barrier_eV": -0.13, "hole_barrier_eV": 4.93, "work_of_separation_J_per_m2": 2.63, "shortest_distance_across_A": 2.2, "interface_dipole_eV": 3.76}, "standard_errors": {"electron_barrier_eV": 0.2, "hole_barrier_eV": 0.2, "interface_dipole_eV": 0.2}, "definitions": {"electron_barrier_eV": "The substrate's conduction edge less the Fermi level.", "hole_barrier_eV": "The Fermi level less the substrate's valence edge.", "work_of_separation_J_per_m2": "The energy to part the interface into two relaxed slabs, with the film still strained.", "shortest_distance_across_A": "The shortest distance between an atom of the substrate and one of the film.", "interface_dipole_eV": "How far joining raises the film's levels against the substrate's, from where a common vacuum level puts them.", "standard_errors": "Rough allowances for tied endings, a field in a slab, charge in r²SCAN's bands or a semimetal's gap on the k-mesh. They aren't statistical, and leave out the method's own error."}, "search": ["the learned potential PET-MAD, with D3's dispersion, relaxed 32 placings of 2 pairs of endings, and has a work of separation of 2.86 J/m² for this one", "CaSnO₃ ends, before relaxing and in one cell of its face, in Ca, O₃ at 0.9 Å, Sn at 1.9 Å, Sn at 2.3 Å", "BaMoO₃ ends, before relaxing and in one cell of its face, in Mo, BaO₃ at 1.2 Å, Mo at 2.3 Å"], "other_endings": ["in the same DFT with BaMoO₃ ending in BaO₃, Mo at 1.2 Å, BaO₃ at 2.3 Å, which ranks 0.87 J/m² behind: electron barrier 1.63 eV, hole barrier 3.17 eV, dipole −0.37 eV and work of separation 1.78 J/m², with a bare work function of 1.79 eV for BaMoO₃ and O–Ca nearest across (its joined cell's furthest atom, of Ba, moved 0.33 Å)"], "bonding": "shortest distance across 2.20 Å (Mo–O, the film's atom first); contacts within 1.17 times their covalent radii and 0.7 Å of both atoms' shortest: Mo–O 11.4 per nm² at 2.20–2.22 Å, O–Ca 11.4 per nm² at 2.42–2.43 Å, Mo–Ca 3.8 per nm² at 3.06 Å, Ba–Sn 3.8 per nm² at 3.94 Å", "structure": {"cell_A": [[5.504, 0.0, 0.0], [-2.752, 4.766, 0.0], [0.0, 0.0, 44.8]], "symbols": "Ca O O O Sn Sn O O O Ca Ca O O O Sn Sn O O O Ca Ca O O O Sn Sn O O O Ca Ca O O O Sn Sn O O O Ca Ba O O O Mo Ba O O O Mo Ba O O O Mo Ba O O O Mo Ba O O O Mo", "substrate_atoms": 40, "positions_from_the_learned_potential_A": [[-2.75, 4.77, 7.03], [1.07, 1.77, 7.7], [3.43, 0.04, 7.7], [3.75, 2.96, 7.7], [0.0, 3.18, 8.72], [2.75, 1.59, 8.93], [1.66, 3.0, 10.01], [-0.67, 4.7, 10.01], [-0.98, 1.83, 10.0], [-2.75, 4.76, 10.95], [-0.0, 3.18, 11.83], [3.88, 0.17, 12.77], [3.42, 3.27, 12.77], [0.96, 1.32, 12.77], [2.75, 1.59, 13.74], [0.0, 0.0, 14.12], [4.38, 1.42, 15.1], [2.09, 3.08, 15.1], [1.79, 0.26, 15.1], [-0.0, 3.18, 16.03], [2.75, 1.59, 16.92], [-1.63, 3.35, 17.85], [0.67, 1.68, 17.85], [0.96, 4.5, 17.85], [2.75, 4.77, 18.83], [0.0, 3.18, 19.21], [-1.12, 4.6, 20.18], [-0.67, 1.5, 20.18], [1.79, 3.44, 20.18], [2.75, 1.59, 21.03], [-0.0, 0.0, 21.94], [1.12, 1.72, 22.98], [3.46, 0.11, 22.98], [3.68, 2.94, 22.98], [0.0, 3.18, 23.87], [2.75, 1.59, 24.28], [1.57, 2.93, 25.38], [-0.56, 4.66, 25.38], [-1.0, 1.95, 25.38], [0.0, 0.0, 26.21], [-0.0, 3.18, 37.77], [2.76, 3.21, 37.51], [1.34, 0.78, 37.51], [4.15, 0.77, 37.51], [2.75, 4.77, 36.61], [2.75, 1.59, 35.33], [-0.0, 1.59, 35.26], [1.37, 3.97, 35.25], [-1.37, 3.97, 35.26], [-0.0, 3.18, 34.07], [0.0, 0.0, 32.9], [2.75, 0.0, 32.9], [4.13, 2.38, 32.9], [1.38, 2.38, 32.9], [2.75, 1.59, 31.72], [-0.0, 3.18, 30.52], [2.74, 3.18, 30.49], [1.39, 0.79, 30.49], [4.13, 0.81, 30.49], [0.0, 0.0, 29.29], [2.75, 1.59, 28.19], [0.07, 1.59, 28.05], [1.35, 4.04, 28.05], [-1.42, 3.92, 28.04], [0.0, 3.18, 26.88]], "relaxed_positions_A": [[-2.75, 4.77, 7.03], [1.07, 1.77, 7.7], [3.43, 0.04, 7.7], [3.75, 2.96, 7.7], [0.0, 3.18, 8.72], [2.75, 1.59, 8.93], [1.66, 3.0, 10.01], [-0.67, 4.7, 10.01], [-0.98, 1.83, 10.0], [-2.75, 4.76, 10.95], [0.0, 3.18, 11.83], [3.88, 0.17, 12.77], [3.42, 3.27, 12.77], [0.96, 1.32, 12.77], [2.75, 1.59, 13.74], [0.0, 0.0, 14.12], [4.38, 1.42, 15.1], [2.09, 3.08, 15.1], [1.79, 0.26, 15.1], [0.0, 3.18, 16.03], [2.75, 1.59, 16.92], [-1.63, 3.35, 17.85], [0.67, 1.68, 17.85], [0.96, 4.5, 17.85], [2.75, 4.77, 18.83], [0.0, 3.18, 19.21], [-1.12, 4.6, 20.18], [-0.67, 1.5, 20.18], [1.79, 3.44, 20.18], [2.75, 1.59, 21.09], [-0.01, 0.0, 21.96], [1.11, 1.72, 22.96], [3.45, 0.12, 22.96], [3.67, 2.94, 22.96], [-0.01, 3.18, 23.86], [2.74, 1.6, 24.29], [1.56, 2.96, 25.36], [-0.61, 4.66, 25.35], [-1.0, 1.94, 25.38], [-0.01, 0.01, 26.25], [0.03, 3.17, 37.8], [2.78, 3.2, 37.54], [1.37, 0.77, 37.53], [4.18, 0.76, 37.54], [2.77, 4.75, 36.63], [2.78, 1.58, 35.36], [0.02, 1.58, 35.28], [1.4, 3.96, 35.28], [-1.34, 3.96, 35.28], [0.02, 3.17, 34.1], [0.03, -0.01, 32.93], [2.78, -0.01, 32.93], [4.15, 2.37, 32.93], [1.4, 2.37, 32.93], [2.78, 1.58, 31.76], [0.02, 3.17, 30.53], [2.77, 3.17, 30.52], [1.41, 0.78, 30.52], [4.15, 0.8, 30.53], [0.02, -0.01, 29.3], [2.78, 1.58, 28.23], [0.09, 1.57, 28.09], [1.38, 4.02, 28.11], [-1.4, 3.92, 28.06], [0.01, 3.19, 26.91]], "largest_force_eV_per_A": 0.047}, "notes_on_the_results": {"warnings": ["The Fermi level has reached r²SCAN's own conduction band, whose carriers hold it back, so the barriers are less sure. The edges are read just behind the relaxed atoms.", "A negative barrier's size isn't reliable, since the edges were corrected after the charge had settled, and the k-mesh misses the band's extremum. It means that there is little or no barrier, and that the other is about the gap."]}, "run_times": ["structure search with the learned potential PET-MAD and D3 (65 atoms): 219 s on 16 vCPUs (AMD EPYC).", "r²SCAN+rVV10 potentials and edges of a bulk crystal in our DFT code (10 atoms): 6 s on 16 vCPUs (AMD EPYC).", "HSE06 band edges of a bulk crystal in our DFT code (10 atoms): 25 s on 16 vCPUs (Intel Xeon).", "r²SCAN+rVV10 relaxation of a slab in our DFT code (65 atoms): 481 s on 16 vCPUs (AMD EPYC).", "r²SCAN+rVV10 single point of a slab in our DFT code (65 atoms): 667 s on 16 vCPUs (AMD EPYC).", "r²SCAN+rVV10 relaxation of a slab in our DFT code, 4 runs (25 to 65 atoms): 31 to 476 s each on 16 vCPUs (AMD EPYC, Intel Xeon).", "r²SCAN+rVV10 single point of a slab in our DFT code, 4 runs (25 to 65 atoms): 19 to 156 s each on 16 vCPUs (AMD EPYC, Intel Xeon)."]}